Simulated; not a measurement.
{"formula": "TiW5", "space_group": "Cmmm", "property": "plasma frequency and Fermi velocity", "method": {"name": "r²SCAN", "program": "The DFT code and BoltzTraP2 26.3.1", "known_error": "In our tests on 28 metals, its plasma frequencies missed the measured ones by 13% in the median and were mostly too high, most of all in the magnets Fe and FeSn, at 1.7 and 2.6 times the measured."}, "notes": ["BoltzTraP2 interpolated the bands from 2508 irreducible k-points. The sums over the Fermi surface are at 300 K, without spin–orbit coupling. The plasma frequency is Drude's, unscreened. All electrons are taken to have one mean free path λ, which isn't calculated. Correlations that make electrons heavier are left out."], "caution": "The crystal's structure or ground state is in some doubt; see the notes after the results.", "values": {"plasma_frequency_eV": 5.85, "rms_fermi_velocity_1e5_m_per_s": 6.82, "resistivity_times_mean_free_path_1e-16_ohm_m2": 10.6, "lowest_plasma_frequency_eV": 5.35, "highest_plasma_frequency_eV": 6.17, "resistivity_times_mean_free_path_along_best_axis_1e-16_ohm_m2": 9.51, "resistivity_times_mean_free_path_along_worst_axis_1e-16_ohm_m2": 12.3}, "structure": {"cell": {"a": 4.466, "b": 9.499, "c": 4.468}, "sites": [["Ti", "2a", 0, 0, 0], ["W", "2c", 0.5, 0, 0.5], ["W", "4i", 0, 0.3303, 0], ["W", "4j", 0, 0.1674, 0.5]], "relaxed_in": "r²SCAN", "starting_structure": "a guess, made by putting other elements into another crystal's structure, and relaxing or resizing it with learned potentials"}, "ground_state": {"method": "r²SCAN", "program": "dft", "energy_above_hull_meV_per_atom": 0, "magnetic_order": "none"}, "notes_on_the_results": {"notes": ["The plasma frequency is 6.17 eV along a, 6.01 along c and 5.35 along b, with a root mean square of 5.85.", "The resistivity times λ is 9.51 × 10⁻¹⁶ Ω m² along a, 10.3 along c and 12.3 along b, with a harmonic mean of 10.6.", "The remaining notes are on the crystal's structure and ground state.", "Learned potentials relaxed some other structures of this formula and put them higher, and DFT didn't calculate them, so one may still be lower."]}, "run_times": {"this_property": ["r²SCAN single point with band energies (6 atoms, 560 k-points, bands at 150 k-points): 11 s on 4 vCPUs (AMD EPYC).", "r²SCAN single point with band energies, 7 runs (6 atoms, 560 k-points): from 5 s (bands at 320 k-points) to 13 s (bands at 1,254 k-points) on 16 vCPUs (AMD EPYC), summing to 67 s.", "BoltzTraP2, band interpolation and Boltzmann transport, 4 runs (6 atoms, 7 bands): from 12 s (150 irreducible k-points) to 46 s (2,508 irreducible k-points) on 4 vCPUs (Intel Xeon), summing to 89 s.", "Together these used 25 vCPU-minutes."]}}